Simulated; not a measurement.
{"film": "amorphous In–Ga–Zn oxide (In:Ga:Zn = 1:3:6)", "defect": "one added F", "series": "Added F atoms in amorphous In–Ga–Zn oxide (In:Ga:Zn = 1:3:6), from site to site", "method": "Plane-wave PAW DFT in our DFT code, at the one k-point (¼, ¼, ¼) and at the film's own fixed lattice. r²SCAN found the structures, with the middle of a smooth cutoff at 330 eV in the searches and then at 540 eV. HSE06, DD-PBE0 and HISS are single points at those structures, at 510 eV. DD-PBE0 has 1/ε∞ = 0.288 of exact exchange, by the film's calculated ε∞, and HISS is a double range-separated hybrid. An even number of electrons was relaxed without spin, and then tested for a lower magnetic state in r²SCAN, but not in the hybrids. \"HSE06, relaxed\" is no single point, but has each structure converged again in HSE06. At each charge DFT relaxed starting structures about the site. Where a first round of those gave a form of the wanted sort, with an even number of electrons, a learned potential proposed more. The lowest form of that sort was taken, which needn't be the lowest in the cell. Where hops were searched, it then settled, step by step, into any lower minimum that it reaches with its charge kept, either over less than 0.2 eV or, if that minimum is no hop away, by a way no higher than its lowest hop. The film wasn't annealed about it. Only the ion F⁻ was searched, between the film's atoms or in the place of an O that it pushes out. The first starts lay within about 3.5 Å of the chosen O, and were followed wherever they relaxed to. A hop moves the defect by over 1.5 Å, or changes which anions are bonded to each other. It keeps its charge all the way, and in r²SCAN has a barrier back of at least 0.15 eV. Ways on which the charge leaves for a band weren't aimed at, and don't count. A move of under 2.5 Å counts only if the ion both loses a metal and gains one. Changing places with an O was hardly searched. A hop may only cross the void that it's in, and leaving that can take several times as much, so the lowest doesn't show how mobile it is. A hop's barrier is r²SCAN's highest saddle over the start, with no zero-point energy or correction for images. Where it has several, those within 0.1 eV of that one were tested too, and some lower ones, as where its prefactor is large. Its rate adds the waiting time over any of them that lengthens the wait by a quarter or more in some method. An untested one may still be the slowest. A rate is along that one way, and counts no time in any minimum but the start. A hop's end may fall further. A single hop may be undone, so these aren't the activation energies of diffusion. Climbing-image nudged elastic bands (NEBs) ran towards the likeliest neighbouring minima. A saddle was sought at each hump, and any that converged was relaxed down both sides, until saddles, or NEBs with no hump, joined the two ends, or a few rounds had run. The lowest hops found are given, with each sort of end in turn. Rates are from harmonic transition-state theory with quantum modes and no thermal expansion, times Skodje and Truhlar's tunnelling factor for a parabolic barrier. A prefactor is one saddle's rate divided by exp(−barrier/kT), so it includes the zero-point energy, which the barrier leaves out. Every method's rate has r²SCAN's prefactor, in which any other mode within 15 cm⁻¹ of zero counts as 15. The modes are the whole cell's, at the lower cutoff. Structures and charges are r²SCAN's. A way that was still unjoined after a few rounds of NEBs was dropped, unless those put it under every joined hop, in which case more were run. In, Ga and Zn count as bonded to O, F or N within 2.65, 2.35 and 2.5 Å, and to Cl within 0.35 more. Two anions are bonded within 2.1 Å, or 2.3 with Cl. A metal's count of O leaves out an added O₂. Its bond to O is broken or made if it passes that length by 0.15 Å on both sides.", "film's_making": "The film is modelled by 8 cubic, periodic and stoichiometric cells of 154 atoms, with no surface and no hydrogen of their own. A learned potential cooled each from a melt, at 10 K/ps from 1,900 to 700 K, at no pressure. r²SCAN relaxed the cells to zero pressure, though a cube keeps a shear stress of about 1 GPa, and aged them: it put a vacancy (neutral, and +2) or a proton at each O, or a hydride beside each metal atom, relaxed, undid that and relaxed again, and kept any form that was over 0.04 eV lower with no O–O or metal–metal bond. A wider search can still find lower ones. A sputtered or ALD film isn't made so, and its structure may differ.", "known_errors": "At 14 sites of seven such defects in two compositions, r²SCAN's search was repeated with about twice the starts and paths. Two, of F and Cl in an O's place, found lower starts and hadn't ended. Of the others' 14 lowest barriers, eight stayed within 0.05 eV, and six fell, by 3 to 23%, so a lower hop is often missed. Converged again in cells four times as large, in r²SCAN at the lower cutoff, 13 barriers moved by 0.06 eV (root mean square; 4% of their mean), and one of them by about 20%. Another, which moves 26 atoms, didn't converge there. At the same structures, 94 r²SCAN barriers, none of them O₂'s, differed in VASP by 0.05 eV (root mean square; 4% of their mean), and the oxide ion's by 9%. Against the RPA at the same structures, 131 barriers of F, Cl, N₂ and the oxide ion differed by 8% in r²SCAN, 4% in HSE06, 5% in DD-PBE0 and 14% in HISS (root mean squares, over their mean of 1.3 eV). These defects' prefactors weren't tested, and nor was the harmonic approximation.", "lab_check": "We know of no measured barrier or rate that is surely this defect's, so these values are unchecked.", "cell": {"atoms": "In7 Ga21 Zn42 O84", "side_Å": 12.36, "film's_density_g/cm³": 5.44}, "site": "cell 5, site 106, an O that was chosen at random, apart from its cell's others", "charges": [{"charge": "−1", "start": {"it_is": "a fluoride ion", "its_anions": [{"atom": "F", "its_metals_(and_how_many_O_each_has)": "In at 2.11 Å (5 O), Zn at 2.16 Å (4 O), Zn at 2.26 Å (4 O)", "Bader_charge_e": -0.81}]}, "search": "21 relaxations at neighbouring places, 30 NEBs and 24 saddles, some of which may be the same", "hops": [{"hop": "F moves to another place", "its_move_Å": 1.51, "its_metals": {"kept": "Zn", "lost": "InZn", "gained": "GaZn"}, "saddles_on_the_way": 2, "at_the_highest": "a rearrangement on the way", "film's_change": {"furthest_move": "Zn by 1.55 Å", "move_over_0.5_Å": "3 Zn, 1 F and 5 O", "bonds_broken": "4 Zn–O", "bonds_made": "4 Zn–O"}, "saddle": {"its_unstable_mode_moves_most": "Zn", "its_anions": [{"atom": "F", "its_metals_(and_how_many_O_each_has)": "Zn at 2.06 Å (3 O), Ga at 2.08 Å (4 O)", "Bader_charge_e": -0.82}], "moving_O's_metals": "Ga at 1.83 Å (4 O), In at 2.17 Å (5 O), Zn at 2.33 Å (5 O)", "atoms_within_3.5_Å_of_the_moving_O_xyz": "O 0.00 0.00 0.00; Ga -0.89 -0.01 -1.60; In 2.09 -0.58 -0.04; Zn -0.56 -1.92 1.18; Zn 1.07 2.22 0.75; O 1.59 -1.95 1.43; O -2.70 -0.61 -1.27; O 2.72 1.31 0.49; O -0.45 -1.55 -2.65; O 2.22 -0.60 -2.12; O -2.38 -1.28 1.58; O -1.16 1.50 -2.56; Ga -3.40 -0.25 0.53; Zn -1.79 2.71 1.25; O 1.36 3.07 -0.94", "imaginary_wavenumber_cm⁻¹": 74}, "end": {"it_is": "a fluoride ion", "its_anions": [{"atom": "F", "its_metals_(and_how_many_O_each_has)": "Ga at 2.06 Å (4 O), Zn at 2.07 Å (3 O), Zn at 2.47 Å (5 O)", "Bader_charge_e": -0.82}]}, "end_over_the_start_eV": {"r²SCAN": 0.16, "HSE06": 0.19, "DD-PBE0": 0.19, "HISS": 0.19, "HSE06, relaxed": 0.19}, "barrier_eV": {"r²SCAN": 0.41, "HSE06": 0.42, "DD-PBE0": 0.43, "HISS": 0.47, "HSE06, relaxed": 0.43}, "barrier's_range_across_methods": {"eV": 0.06, "percent_of_their_mean": 14}, "repeats": [{"method": "r²SCAN in VASP 6.6.1, with its usual PAW potentials (In_d, Ga_d, Zn, O and F), at 600 eV and at the same k-point and structures. Where a filled level lies within 0.5 eV of the conduction edge, the lower of a singlet and a triplet is taken. A charged cell's PBEsol start warns of BRMIX, as it begins from neutral atoms.", "barrier_eV": 0.42}], "zero-point_change_eV": 0.0, "other_saddles_that_slow_it": [{"over_r²SCAN's_highest_eV": {"r²SCAN": -0.02, "HSE06": -0.01, "DD-PBE0": 0.0, "HISS": 0.03}, "imaginary_wavenumber_cm⁻¹": 63, "zero-point_change_eV": -0.02, "prefactor_THz": {"100 °C": 41.0, "250 °C": 40.0, "400 °C": 39.0}}], "rates": {"100 °C": {"prefactor_THz": 8.8, "log10_of_the_rate_per_second": {"r²SCAN": 7.4, "HSE06": 7.1, "DD-PBE0": 7.0, "HISS": 6.4, "HSE06, relaxed": 7.1}, "range_in_decades": 1.0}, "250 °C": {"prefactor_THz": 9.1, "log10_of_the_rate_per_second": {"r²SCAN": 9.0, "HSE06": 8.8, "DD-PBE0": 8.7, "HISS": 8.3, "HSE06, relaxed": 8.8}, "range_in_decades": 0.7}, "400 °C": {"prefactor_THz": 9.3, "log10_of_the_rate_per_second": {"r²SCAN": 9.8, "HSE06": 9.7, "DD-PBE0": 9.6, "HISS": 9.3, "HSE06, relaxed": 9.7}, "range_in_decades": 0.5}}, "notes": ["Its rates count the other saddle given too, while the barrier and the prefactor beside them are those of r²SCAN's highest alone. A height over it is from single points at both saddles, as the search left them, with spin tested only at a narrow gap. Relaxed HSE06 takes HSE06's."]}, {"hop": "F moves to another place", "its_move_Å": 2.6, "its_metals": {"kept": "In", "lost": "Zn2", "gained": "Zn2"}, "saddles_on_the_way": 1, "at_the_highest": "a rearrangement on the way", "film's_change": {"furthest_move": "F by 2.60 Å", "move_over_0.5_Å": "1 F, 2 O and 2 Zn", "bonds_broken": "1 In–O and 3 Zn–O", "bonds_made": "1 In–O, 1 Ga–O and 3 Zn–O"}, "saddle": {"its_unstable_mode_moves_most": "O", "its_anions": [{"atom": "F", "its_metals_(and_how_many_O_each_has)": "Zn at 1.97 Å (3 O), In at 2.17 Å (4 O), Zn at 2.47 Å (3 O)", "Bader_charge_e": -0.81}], "moving_O's_metals": "Zn at 1.84 Å (3 O), Zn at 1.95 Å (4 O), Zn at 1.98 Å (5 O)", "atoms_within_3.5_Å_of_the_moving_O_xyz": "O 0.00 0.00 0.00; Zn -1.23 1.32 0.36; Zn 0.40 -1.89 0.27; Zn 1.38 1.20 -0.77; Ga 1.44 0.01 2.23; O 0.46 -1.49 2.22; F -2.64 -0.55 -0.42; O 2.24 1.21 1.04; O 2.08 -0.37 -1.89; O -0.13 2.87 -0.30; O -0.30 0.77 -2.99; In -1.94 -0.34 -2.47; O -1.09 -2.19 -2.09; O 2.44 -2.45 0.31", "imaginary_wavenumber_cm⁻¹": 99}, "end": {"it_is": "a fluoride ion", "its_anions": [{"atom": "F", "its_metals_(and_how_many_O_each_has)": "Zn at 1.98 Å (3 O), Zn at 2.18 Å (3 O), In at 2.22 Å (4 O)", "Bader_charge_e": -0.81}]}, "end_over_the_start_eV": {"r²SCAN": 0.75, "HSE06": 0.75, "DD-PBE0": 0.76, "HISS": 0.78, "HSE06, relaxed": 0.75}, "barrier_eV": {"r²SCAN": 0.94, "HSE06": 0.96, "DD-PBE0": 0.97, "HISS": 0.96, "HSE06, relaxed": 0.96}, "barrier's_range_across_methods": {"eV": 0.03, "percent_of_their_mean": 3}, "zero-point_change_eV": 0.02, "rates": {"100 °C": {"prefactor_THz": 1.4, "log10_of_the_rate_per_second": {"r²SCAN": -0.6, "HSE06": -0.9, "DD-PBE0": -1.0, "HISS": -0.8, "HSE06, relaxed": -0.9}, "range_in_decades": 0.4}, "250 °C": {"prefactor_THz": 1.6, "log10_of_the_rate_per_second": {"r²SCAN": 3.1, "HSE06": 2.9, "DD-PBE0": 2.8, "HISS": 3.0, "HSE06, relaxed": 2.9}, "range_in_decades": 0.3}, "400 °C": {"prefactor_THz": 1.7, "log10_of_the_rate_per_second": {"r²SCAN": 5.2, "HSE06": 5.0, "DD-PBE0": 4.9, "HISS": 5.0, "HSE06, relaxed": 5.0}, "range_in_decades": 0.2}}}], "barriers_of_the_other_hops_that_were_found,_in_r²SCAN_at_the_lower_cutoff_eV": [1.4, 1.44, 1.54, 2.12, 2.2]}], "note_on_the_runs": "A run of rough relaxations has up to four, with the time of all and the steps of the longest.", "run_times": ["rough r²SCAN relaxations of a search, in our DFT code, 6 runs (155 atoms): 103 to 1,030 s each on 4 vCPUs (AMD EPYC, Intel Xeon).", "rough r²SCAN bands, with their saddles and descents, in our DFT code, 30 runs (155 atoms): 370 to 4,696 s each on 4 vCPUs (AMD EPYC, Intel Xeon).", "r²SCAN saddle search and single point, in our DFT code, 2 runs (155 atoms): 268 s each on 8 vCPUs (Intel Xeon).", "single points in HSE06, DD-PBE0, HISS, with the search for lower states, in our DFT code, 4 runs (155 atoms): 36 to 65 s each on one H100.", "HSE06 saddle search and single point, in our DFT code, 2 runs (155 atoms): 23 to 26 s each on one H100.", "r²SCAN relaxation and single point, in our DFT code, 2 runs (155 atoms): 206 to 294 s each on 8 vCPUs (Intel Xeon).", "HSE06 relaxation and single point, in our DFT code, 2 runs (155 atoms): 20 to 29 s each on one H100.", "the whole cell's rough r²SCAN force constants, by finite differences, in our DFT code, 4 runs (155 atoms): 163 to 197 s each on one H100.", "single points in r²SCAN, HSE06, DD-PBE0, HISS, with the search for lower states, in our DFT code, 2 runs (155 atoms): 44 to 49 s each on one H100."]}